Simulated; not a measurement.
{"material": "Pm-3m RbCaF₃(100) on Pnma SrIn₂O₄(001)", "family": "junctions of semiconductors and insulators", "design": {"substrate": "SrIn2O4", "film": "RbCaF3", "fit": 1}, "method": "One abrupt interface between two stoichiometric slabs in vacuum, at 0 K, with the film strained to the substrate. Indices are on the axes of each space group's standard setting. Each crystal was relaxed beforehand in r²SCAN+rVV10 in VASP. The learned potential PET-MAD ranked its faces and endings, and with D3 chose the arrangement, and but for magnetic metals and some other magnets set the film's thinning and inner displacements and each slab's far face, which DFT holds as they are. r²SCAN+rVV10 in our DFT code (PAW, 480 eV, dipole correction) relaxed up to 6 Å on each side of the interface, and the same atoms of each slab alone, for up to three pairs of endings. The values are those of the pair with the highest work of separation less the cost of its two cuts, which is the potential's less what the bare slabs gain in DFT. Band edges are those of the unstrained bulk crystals in HSE06, plus any spin–orbit shift from r²SCAN in VASP, lined up by the atoms' potentials in each slab's middle, and followed to the interface along any field there.", "check_against_measurements": {"summary": "The valence offsets were compared with published measurements on 103 pairs, whatever face was measured, and the conduction offsets on 40, many of them derived from measured gaps. They were 0.91 and 0.93 eV off (root mean square). Half of the valence offsets were within 0.38 eV, but 19 missed by over 1 eV, and the worst by 3.9 eV. Sorted afterwards, those with a face that is said to be made neutral by a partly filled plane, or with a warning of a field, did no better than predicting no change, and those with a gap of over 6 eV were about 1.2 eV off. The work and the dipole are unchecked. About a fifth of the library was added after this comparison: most of its magnets, ordered alloys and semimetals, every crystal of over 24 atoms, and those with Pr, Nd or a noble gas.", "properties": {"valence offset": {"bar": "missed, with a mean error in a change of 0.92 eV, against a bar of 0.35 and 1.76 for predicting no change", "least_change_taken_as_resolved": "0.95 eV"}, "conduction offset": {"bar": "missed, with a mean error in a change of 0.70 eV, against a bar of 0.35 and 1.42 for predicting no change", "least_change_taken_as_resolved": "0.95 eV"}}}, "warnings": ["Only those faces of SrIn₂O₄ that have small cells were tried, so it may have one of lower energy.", "Nothing tests how far the two crystals would react in time, or whether this interface could be grown. Other faces, endings or oxygen contents can give very different values."], "caution": "Some of these results are doubtful; see the notes after them.", "substrate": {"formula": "SrIn2O4", "space_group": "Pnma", "lattice_lengths_A": [9.829, 3.275, 11.516], "face": "(001)", "cells_in_the_ending": 1, "outer_planes_before_relaxing": "O, SrO at 0.7 Å, In₂ at 1.3 Å, O at 1.6 Å", "on_the_relaxed_bare_face": "each element's outermost atom lies at a depth of 0.0 Å for O, 0.7 Å for Sr and 1.0 Å for In", "hse06_gap_eV": 3.49, "r2scan_rvv10_gap_without_spin_orbit_coupling_eV": 2.58, "spin_orbit_coupling_included": true, "bare_ionisation_energy_eV": 6.8, "bare_electron_affinity_eV": 3.31}, "film": {"formula": "RbCaF3", "space_group": "Pm-3m", "lattice_lengths_A": [4.438, 4.438, 4.438], "face": "(100)", "cells_in_the_ending": 1, "outer_planes_before_relaxing": "CaF₂, RbF at 2.2 Å", "on_the_relaxed_bare_face": "each element's outermost atom lies at a depth of 0.0 Å for F, 0.0 Å for Ca and 2.1 Å for Rb", "note": "The lattice lengths are the unstrained crystal's, and the bare levels the strained film's.", "hse06_gap_eV": 8.72, "r2scan_rvv10_gap_without_spin_orbit_coupling_eV": 7.38, "spin_orbit_coupling_included": true, "bare_ionisation_energy_eV": 8.27, "bare_electron_affinity_eV": -0.44}, "fit": "3 cells of RbCaF₃(100) on 2 of SrIn₂O₄(001), with [011] along [010], in 64.4 Å² and 187 atoms; the film is strained by +4.4% and +4.4% in the plane and −1.3% along its normal", "values": {"valence_offset_eV": -3.0, "conduction_offset_eV": 2.23, "work_of_separation_J_per_m2": 1.31, "shortest_distance_across_A": 2.34, "interface_dipole_eV": -1.53, "alignment": "straddling (type I), with the lower conduction edge in SrIn₂O₄ and the higher valence edge in SrIn₂O₄"}, "standard_errors": {}, "definitions": {"valence_offset_eV": "The film's valence edge less the substrate's.", "conduction_offset_eV": "The film's conduction edge less the substrate's.", "work_of_separation_J_per_m2": "The energy to part the interface into two relaxed slabs, with the film still strained.", "shortest_distance_across_A": "The shortest distance between an atom of the substrate and one of the film.", "interface_dipole_eV": "How far joining raises the film's levels against the substrate's, from where a common vacuum level puts them."}, "search": ["the learned potential PET-MAD, with D3's dispersion, relaxed 32 placings of 2 pairs of endings, and has a work of separation of 1.37 J/m² for this one", "SrIn₂O₄ ends, before relaxing and in one cell of its face, in O, SrO at 0.7 Å, In₂ at 1.3 Å, O at 1.6 Å", "RbCaF₃ ends, before relaxing and in one cell of its face, in CaF₂, RbF at 2.2 Å"], "other_endings": ["in the same DFT with RbCaF₃ ending in RbF, CaF₂ at 2.2 Å, which ranks 0.61 J/m² behind: valence offset −3.16 eV, conduction offset +2.07 eV, dipole −1.24 eV and work of separation 0.69 J/m², with a bare ionisation energy of 8.72 eV for RbCaF₃ and F–Sr nearest across (its joined cell's furthest atom, of F, moved 1.12 Å)"], "bonding": "shortest distance across 2.34 Å (F–In, the film's atom first); contacts within 1.17 times their covalent radii and 0.7 Å of both atoms' shortest: Ca–O 6.2 per nm² at 2.35–2.56 Å, F–Sr 6.2 per nm² at 2.43–2.49 Å", "structure": {"cell_A": [[-6.55, 0.0, 0.0], [-3.275, -9.829, 0.0], [0.0, 0.0, 57.6]], "symbols": "O O Sr In In O O O O In In Sr O O O O Sr In In O O O O In In Sr O O O O Sr In In O O O O In In Sr O O O O Sr In In O O O O In In Sr O O O O Sr In In O O O O In In Sr O O O O Sr In In O O O O In In Sr O O O O Sr In In O O O O In In Sr O O O O Sr In In O O O O In In Sr O O Rb F Ca F F Rb F Ca F F Rb F Ca F F Rb F Ca F F Rb F Ca F F Rb F Ca F F Rb F Ca F F Rb F Ca F F Rb F Ca F F Rb F Ca F F Rb F Ca F F Rb F Ca F F Rb F Ca F F Rb F Ca F F Rb F Ca F F", "substrate_atoms": 112, "positions_from_the_learned_potential_A": [[-2.45, -0.12, 7.16], [-4.09, -7.0, 7.76], [-5.73, -2.35, 7.9], [-5.73, -5.83, 8.27], [-4.09, -9.11, 8.14], [-4.1, -4.24, 8.36], [-4.09, -1.35, 9.37], [-5.73, -8.67, 9.75], [-5.73, -5.65, 10.37], [-5.73, -0.78, 10.74], [-4.09, -4.21, 10.74], [-4.09, -7.46, 11.21], [-5.73, -2.91, 11.38], [-4.09, -0.24, 12.02], [-4.09, -5.13, 12.73], [-5.73, -7.8, 13.31], [-4.09, -2.51, 13.48], [-4.09, -9.14, 13.95], [-5.73, -5.71, 14.01], [-5.73, -0.79, 14.37], [-5.73, -3.72, 14.99], [-4.09, -6.11, 15.48], [-4.09, -9.04, 16.1], [-4.09, -4.12, 16.46], [-5.73, -0.69, 16.52], [-5.73, -7.31, 16.99], [-4.09, -2.03, 17.16], [-5.73, -4.69, 17.74], [-5.73, -9.61, 18.49], [-4.09, -6.95, 19.07], [-5.73, -2.4, 19.24], [-5.73, -5.6, 19.71], [-4.09, -9.03, 19.77], [-4.09, -4.12, 20.13], [-4.09, -1.19, 20.75], [-5.73, -8.64, 21.23], [-5.73, -5.71, 21.85], [-5.73, -0.8, 22.22], [-4.09, -4.23, 22.27], [-4.09, -7.43, 22.75], [-5.73, -2.88, 22.92], [-4.09, -0.22, 23.5], [-4.09, -5.17, 24.2], [-5.74, -7.82, 24.86], [-4.09, -2.49, 24.97], [-4.09, -9.11, 25.53], [-5.73, -5.71, 25.48], [-5.7, -0.7, 25.91], [-5.75, -3.73, 26.39], [-4.09, -6.16, 26.88], [-4.1, -9.12, 27.76], [-4.09, -4.09, 27.84], [-5.74, -0.82, 28.05], [-5.7, -7.19, 28.52], [-4.1, -2.05, 28.42], [-5.66, -4.78, 29.11], [-5.73, -0.12, 7.16], [-7.37, -7.0, 7.76], [-2.46, -2.35, 7.9], [-2.46, -5.83, 8.27], [-7.37, -9.11, 8.14], [-7.37, -4.24, 8.36], [-0.82, -1.35, 9.37], [-9.01, -8.67, 9.75], [-2.46, -5.65, 10.37], [-2.46, -0.78, 10.74], [-7.37, -4.21, 10.74], [-7.37, -7.46, 11.21], [-2.46, -2.91, 11.38], [-0.82, -0.24, 12.02], [-7.37, -5.13, 12.73], [-9.01, -7.8, 13.31], [-7.37, -2.51, 13.48], [-7.37, -9.14, 13.95], [-2.46, -5.71, 14.01], [-2.46, -0.79, 14.37], [-2.46, -3.72, 14.99], [-7.37, -6.11, 15.48], [-7.37, -9.04, 16.1], [-7.37, -4.12, 16.46], [-2.46, -0.69, 16.52], [-2.46, -7.31, 16.99], [-0.82, -2.03, 17.16], [-2.46, -4.69, 17.74], [-9.01, -9.61, 18.49], [-7.37, -6.95, 19.07], [-2.46, -2.4, 19.24], [-2.46, -5.6, 19.71], [-7.37, -9.03, 19.77], [-7.37, -4.12, 20.13], [-0.82, -1.19, 20.75], [-9.01, -8.64, 21.23], [-2.46, -5.71, 21.85], [-2.46, -0.8, 22.22], [-7.37, -4.23, 22.27], [-7.37, -7.43, 22.75], [-2.46, -2.88, 22.92], [-0.82, -0.22, 23.5], [-7.37, -5.18, 24.2], [-8.99, -7.82, 24.85], [-7.37, -2.49, 24.99], [-7.37, -9.12, 25.49], [-2.45, -5.71, 25.48], [-2.49, -0.7, 25.91], [-2.44, -3.73, 26.39], [-7.37, -6.17, 26.93], [-7.37, -9.12, 28.12], [-7.37, -4.19, 27.98], [-2.45, -0.82, 28.05], [-2.49, -7.19, 28.52], [-0.82, -2.11, 28.5], [-2.52, -4.77, 29.12], [-7.37, -5.32, 50.14], [-4.1, -5.32, 50.44], [-4.1, -5.32, 48.28], [-2.46, -3.69, 48.23], [-2.47, -6.96, 48.23], [-7.38, -5.33, 46.02], [-4.1, -5.32, 46.07], [-4.1, -5.32, 43.88], [-2.47, -3.69, 43.88], [-2.47, -6.96, 43.88], [-7.38, -5.32, 41.69], [-4.1, -5.32, 41.69], [-4.1, -5.32, 39.5], [-2.47, -3.69, 39.5], [-2.47, -6.96, 39.5], [-7.38, -5.32, 37.31], [-4.1, -5.32, 37.31], [-4.1, -5.32, 35.12], [-2.47, -3.69, 35.12], [-2.47, -6.96, 35.12], [-7.38, -5.45, 32.95], [-4.1, -5.68, 32.93], [-4.1, -4.8, 30.87], [-2.49, -3.47, 31.75], [-4.09, -7.1, 30.36], [-4.1, -8.6, 50.14], [-7.38, -8.6, 50.44], [-7.38, -8.6, 48.28], [-5.74, -6.96, 48.23], [-2.47, -0.41, 48.23], [-4.11, -8.6, 46.02], [-7.37, -8.59, 46.07], [-7.38, -8.6, 43.88], [-5.74, -6.96, 43.88], [-2.47, -0.41, 43.88], [-4.1, -8.6, 41.69], [-7.38, -8.6, 41.69], [-7.38, -8.6, 39.5], [-5.74, -6.96, 39.5], [-2.47, -0.41, 39.5], [-4.1, -8.6, 37.31], [-7.38, -8.6, 37.31], [-7.38, -8.6, 35.12], [-5.74, -6.96, 35.12], [-2.47, -0.41, 35.12], [-4.08, -8.52, 33.0], [-7.4, -8.86, 32.88], [-7.37, -9.3, 30.76], [-7.37, -7.19, 30.36], [-2.24, -0.45, 30.34], [-4.1, -2.05, 50.14], [-0.83, -2.04, 50.44], [-0.83, -2.05, 48.28], [-5.74, -0.41, 48.23], [-5.74, -3.69, 48.23], [-4.11, -2.05, 46.02], [-0.82, -2.04, 46.07], [-0.83, -2.05, 43.88], [-5.74, -0.41, 43.88], [-5.74, -3.69, 43.88], [-4.1, -2.05, 41.69], [-0.83, -2.05, 41.69], [-0.83, -2.05, 39.5], [-5.74, -0.41, 39.5], [-5.74, -3.69, 39.5], [-4.1, -2.05, 37.31], [-0.83, -2.05, 37.31], [-0.83, -2.05, 35.12], [-5.74, -0.41, 35.12], [-5.74, -3.69, 35.12], [-4.13, -2.04, 33.39], [-0.79, -1.46, 32.96], [-0.83, -2.27, 30.9], [-5.95, -0.46, 30.34], [-5.73, -3.5, 31.74]], "relaxed_positions_A": [[-2.45, -0.12, 7.16], [-4.09, -7.0, 7.76], [-5.73, -2.35, 7.9], [-5.73, -5.83, 8.27], [-4.09, -9.11, 8.14], [-4.1, -4.24, 8.36], [-4.09, -1.35, 9.37], [-5.73, -8.67, 9.75], [-5.73, -5.65, 10.37], [-5.73, -0.78, 10.74], [-4.09, -4.21, 10.74], [-4.09, -7.46, 11.21], [-5.73, -2.91, 11.38], [-4.09, -0.24, 12.02], [-4.09, -5.13, 12.73], [-5.73, -7.8, 13.31], [-4.09, -2.51, 13.48], [-4.09, -9.14, 13.95], [-5.73, -5.71, 14.01], [-5.73, -0.79, 14.37], [-5.73, -3.72, 14.99], [-4.09, -6.11, 15.48], [-4.09, -9.04, 16.1], [-4.09, -4.12, 16.46], [-5.73, -0.69, 16.52], [-5.73, -7.31, 16.99], [-4.09, -2.03, 17.16], [-5.73, -4.69, 17.74], [-5.73, -9.61, 18.49], [-4.09, -6.95, 19.07], [-5.73, -2.4, 19.24], [-5.73, -5.6, 19.71], [-4.09, -9.03, 19.77], [-4.09, -4.12, 20.13], [-4.09, -1.19, 20.75], [-5.73, -8.64, 21.23], [-5.73, -5.71, 21.85], [-5.73, -0.8, 22.22], [-4.09, -4.23, 22.27], [-4.09, -7.43, 22.75], [-5.73, -2.88, 22.92], [-4.09, -0.22, 23.5], [-4.09, -5.17, 24.2], [-5.74, -7.82, 24.85], [-4.09, -2.5, 24.97], [-4.09, -9.11, 25.53], [-5.73, -5.71, 25.48], [-5.69, -0.7, 25.92], [-5.75, -3.73, 26.39], [-4.09, -6.16, 26.88], [-4.09, -9.11, 27.76], [-4.09, -4.09, 27.84], [-5.74, -0.82, 28.06], [-5.7, -7.19, 28.53], [-4.09, -2.05, 28.43], [-5.66, -4.77, 29.11], [-5.73, -0.12, 7.16], [-7.37, -7.0, 7.76], [-2.46, -2.35, 7.9], [-2.46, -5.83, 8.27], [-7.37, -9.11, 8.14], [-7.37, -4.24, 8.36], [-0.82, -1.35, 9.37], [-9.01, -8.67, 9.75], [-2.46, -5.65, 10.37], [-2.46, -0.78, 10.74], [-7.37, -4.21, 10.74], [-7.37, -7.46, 11.21], [-2.46, -2.91, 11.38], [-0.82, -0.24, 12.02], [-7.37, -5.13, 12.73], [-9.01, -7.8, 13.31], [-7.37, -2.51, 13.48], [-7.37, -9.14, 13.95], [-2.46, -5.71, 14.01], [-2.46, -0.79, 14.37], [-2.46, -3.72, 14.99], [-7.37, -6.11, 15.48], [-7.37, -9.04, 16.1], [-7.37, -4.12, 16.46], [-2.46, -0.69, 16.52], [-2.46, -7.31, 16.99], [-0.82, -2.03, 17.16], [-2.46, -4.69, 17.74], [-9.01, -9.61, 18.49], [-7.37, -6.95, 19.07], [-2.46, -2.4, 19.24], [-2.46, -5.6, 19.71], [-7.37, -9.03, 19.77], [-7.37, -4.12, 20.13], [-0.82, -1.19, 20.75], [-9.01, -8.64, 21.23], [-2.46, -5.71, 21.85], [-2.46, -0.8, 22.22], [-7.37, -4.23, 22.27], [-7.37, -7.43, 22.75], [-2.46, -2.88, 22.92], [-0.82, -0.22, 23.5], [-7.37, -5.18, 24.2], [-9.0, -7.82, 24.85], [-7.37, -2.49, 24.99], [-7.37, -9.13, 25.47], [-2.45, -5.71, 25.48], [-2.49, -0.7, 25.92], [-2.44, -3.73, 26.39], [-7.37, -6.18, 26.93], [-7.37, -9.12, 28.18], [-7.37, -4.19, 27.97], [-2.45, -0.82, 28.06], [-2.48, -7.18, 28.53], [-0.82, -2.11, 28.5], [-2.52, -4.77, 29.11], [-7.37, -5.33, 50.11], [-4.1, -5.32, 50.41], [-4.1, -5.33, 48.24], [-2.46, -3.69, 48.2], [-2.47, -6.97, 48.2], [-7.38, -5.33, 45.99], [-4.1, -5.32, 46.03], [-4.1, -5.33, 43.85], [-2.47, -3.69, 43.85], [-2.47, -6.97, 43.85], [-7.38, -5.33, 41.66], [-4.1, -5.33, 41.66], [-4.1, -5.33, 39.47], [-2.47, -3.69, 39.47], [-2.47, -6.97, 39.47], [-7.38, -5.33, 37.28], [-4.1, -5.33, 37.28], [-4.1, -5.33, 35.09], [-2.47, -3.69, 35.09], [-2.47, -6.97, 35.09], [-7.38, -5.49, 32.89], [-4.09, -5.7, 32.92], [-4.1, -4.8, 30.87], [-2.49, -3.48, 31.75], [-4.09, -7.09, 30.35], [-4.1, -8.6, 50.11], [-7.38, -8.6, 50.41], [-7.38, -8.6, 48.24], [-5.74, -6.97, 48.2], [-2.47, -0.41, 48.2], [-4.11, -8.61, 45.99], [-7.37, -8.6, 46.03], [-7.38, -8.6, 43.85], [-5.74, -6.97, 43.85], [-2.47, -0.41, 43.85], [-4.1, -8.6, 41.66], [-7.38, -8.6, 41.66], [-7.38, -8.6, 39.47], [-5.74, -6.97, 39.47], [-2.47, -0.41, 39.47], [-4.1, -8.6, 37.28], [-7.38, -8.6, 37.28], [-7.38, -8.6, 35.09], [-5.74, -6.97, 35.09], [-2.47, -0.41, 35.09], [-4.09, -8.54, 32.95], [-7.39, -8.87, 32.86], [-7.37, -9.31, 30.73], [-7.37, -7.19, 30.38], [-2.23, -0.47, 30.36], [-4.1, -2.05, 50.11], [-0.83, -2.05, 50.41], [-0.83, -2.05, 48.24], [-5.74, -0.41, 48.2], [-5.74, -3.69, 48.2], [-4.11, -2.05, 45.99], [-0.82, -2.05, 46.03], [-0.83, -2.05, 43.85], [-5.74, -0.41, 43.85], [-5.74, -3.69, 43.85], [-4.1, -2.05, 41.66], [-0.83, -2.05, 41.66], [-0.83, -2.05, 39.47], [-5.74, -0.41, 39.47], [-5.74, -3.69, 39.47], [-4.1, -2.05, 37.28], [-0.83, -2.05, 37.28], [-0.83, -2.05, 35.09], [-5.74, -0.41, 35.09], [-5.74, -3.69, 35.09], [-4.12, -2.03, 33.36], [-0.81, -1.46, 32.94], [-0.83, -2.29, 30.89], [-5.95, -0.47, 30.36], [-5.73, -3.5, 31.75]], "largest_force_eV_per_A": 0.057}, "notes_on_the_results": {"warnings": ["In the slab of RbCaF₃, the elements' potentials have shifted from the bulk's by amounts that differ by 0.51 eV, and their mean places its edges.", "The joined cell has rearranged, moving an atom of F in RbCaF₃ by 1.7 Å, and another search could end elsewhere.", "The crystals have begun to react or mix, and the values include that. These atoms have lost at least half of their shortest bonds to their own crystal, and are bonded to the other: 2 F of RbCaF₃ (from Ca to Sr)."]}, "run_times": ["structure search with the learned potential PET-MAD and D3 (187 atoms): 403 s on 16 vCPUs (Intel Xeon).", "r²SCAN+rVV10 potentials and edges of a bulk crystal in our DFT code, 2 runs (5 to 28 atoms): 3 to 10 s each on 16 vCPUs (AMD EPYC).", "HSE06 band edges of a bulk crystal in our DFT code (28 atoms): 8 s on 60 vCPUs (AMD EPYC).", "HSE06 band edges of a bulk crystal in our DFT code (5 atoms): 7 s on 16 vCPUs (Intel Xeon).", "r²SCAN+rVV10 relaxation of a slab in our DFT code, 5 runs (75 to 187 atoms): 62 to 1,419 s each on 16 vCPUs (Intel Xeon).", "r²SCAN+rVV10 single point of a slab in our DFT code, 5 runs (75 to 187 atoms): 57 to 373 s each on 16 vCPUs (Intel Xeon)."]}